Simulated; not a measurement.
{"formula": "Ca11InP9", "space_group": "Iba2", "property": "band gap", "method": {"name": "HSE06, without phonons or spin–orbit coupling, but for the values that name the coupling", "program": "dft", "known_error": "In our tests on 150 semiconductors to which it gave 1 to 4 eV, HSE06 missed the measured gap by 0.3 eV on average, and was up to about 1 eV too narrow in ionic ones."}, "notes": ["HSE06's band edges were sought on its k-mesh, at points where the ground state's bands lie at or near their edges, and where its own levels pointed to a narrower gap. So a place that symmetry doesn't fix is usually taken from those bands, and is only rough.", "Coordinates of k are in the reciprocal axes of the conventional cell."], "values": {"band_gap_eV": 2.1, "gap_type": "indirect", "valence_top_at": "Γ", "conduction_bottom_at": "near k = (0, 0.52, 0)", "least_direct_gap_eV": 2.26, "least_direct_gap_at": "Γ", "band_gap_with_spin_orbit_eV": 2.1}, "structure": {"cell": {"a": 10.895, "b": 11.769, "c": 15.229}, "sites": [["Ca", "4a", 0, 0, 0], ["Ca", "8c", 0.0806, 0.2786, 0.0202], ["Ca", "8c", 0.0923, 0.2761, 0.335], ["Ca", "8c", 0.1576, 0.1881, 0.6758], ["Ca", "8c", 0.1817, 0.4483, 0.5479], ["Ca", "8c", 0.1845, 0.4487, 0.8065], ["In", "4a", 0, 0, 0.279], ["P", "4b", 0, 0.5, 0.4261], ["P", "8c", 0.0295, 0.4082, 0.1795], ["P", "8c", 0.135, 0.1224, 0.1736], ["P", "8c", 0.1451, 0.139, 0.8632], ["P", "8c", 0.1697, 0.1772, 0.4962]], "relaxed_in": "r²SCAN", "starting_structure": "a guess, made by putting other elements into another crystal's structure, and relaxing or resizing it with learned potentials"}, "ground_state": {"method": "r²SCAN", "program": "dft", "energy_above_hull_meV_per_atom": 0, "band_gap_eV": 1.7, "magnetic_order": "none"}, "notes_on_the_results": {"notes": ["At their nearest, the two edges' k-points lie 0.28 Å⁻¹ apart.", "Spin–orbit coupling doesn't change the gap in r²SCAN on this structure, and so is taken not to change HSE06's."]}, "run_times": {"this_property": ["HSE06 single point with band energies (42 atoms, 2×2×2 k-mesh, bands at 3 k-points): 41 s on 32 vCPUs (Intel Xeon).", "r²SCAN+SOC single point with band energies (42 atoms, 16 k-points, with a search for the band edges over many further k-points): 7.6 min on 16 vCPUs (Intel Xeon).", "Together these used 2.4 vCPU-hours.", "Of these, the runs added for a study of the band edges with spin–orbit coupling (methods run: r²SCAN+SOC) used 2.0 vCPU-hours.", "A calculation may also rest on runs that weren't added for it."]}}